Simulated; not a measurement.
{"step": "BH2N(C(CH3)(NCH3))(CH3)* → Me-amd* + BH2*", "abbreviations": {"Me-amd": "N,N'-dimethylacetamidinate, C4H9N2"}, "face": "Ru(0001)", "method": "r²SCAN+rVV10 single points in two plane-wave PAW programs, our DFT code and VASP 6.6.1 (at 600 eV, mostly on its GW or hard potentials, with real-space projectors and from a rough start in RPBE), on a saddle and the minima on its two sides, as rev-vdW-DF2 made them from a learned potential's path. They share the slab of 64 atoms, the k-mesh and the smearing. Both values are without spin, so that they can be compared. rev-vdW-DF2 found no moment at the saddle, though r²SCAN may have a lower, magnetic state. The minima needn't be the lowest states of the reactants and products, and a star marks what is adsorbed. This tests the programs, and says nothing of the functional's own error.", "bonded": {"before": "B to 3 Ru; H to 1 Ru (×2); N to 1 Ru (×2)", "top": "B to 3 Ru; H to 1 Ru (×2); N to 1 Ru (×2)", "after": "B to 3 Ru; H to 1 Ru (×2); N to 2 Ru; N to 1 Ru"}, "top_above_the_minimum_before_it_eV": {"our DFT code": 0.784, "VASP": 0.778, "difference": "0.006 eV, 0.8% of their mean size"}, "top_above_the_minimum_after_it_eV": {"our DFT code": 0.375, "VASP": 0.376, "difference": "0.001 eV, 0.3% of their mean size"}, "run_times": ["r²SCAN+rVV10 single point on a slab in our DFT code, with a search for lower electronic states, 3 runs (82 atoms): 155 to 282 s each on 16 vCPUs (AMD EPYC)."]}